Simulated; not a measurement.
{"material": "Fm-3m PbSe(111) on Pmn2₁ Ag₃AsS₄(010)", "family": "junctions of semiconductors and insulators", "design": {"substrate": "Ag3AsS4", "film": "PbSe", "fit": 1}, "method": "One abrupt interface between two stoichiometric slabs in vacuum, at 0 K, with the film strained to the substrate. Indices are on the axes of each space group's standard setting. Each crystal was relaxed beforehand in r²SCAN+rVV10 in VASP. The learned potential PET-MAD ranked its faces and endings, and with D3 chose the arrangement, and but for magnetic metals and some other magnets set the film's thinning and inner displacements and each slab's far face, which DFT holds as they are. r²SCAN+rVV10 in our DFT code (PAW, 480 eV, dipole correction) relaxed up to 6 Å on each side of the interface, and the same atoms of each slab alone, for up to three pairs of endings. The values are those of the pair with the highest work of separation less the cost of its two cuts, which is the potential's. Band edges are those of the unstrained bulk crystals in HSE06, plus any spin–orbit shift, lined up by the atoms' potentials in each slab's middle, and followed to the interface along any field there. The spin–orbit shifts of PbSe are HSE06's own, on that build. They're how far the whole zone's edges move, against the mean potential, when the coupling is turned on. The spin–orbit shifts of Ag₃AsS₄ are from r²SCAN in VASP.", "check_against_measurements": {"summary": "The valence offsets were compared with published measurements on 103 pairs, whatever face was measured, and the conduction offsets on 40, many of them derived from measured gaps. They were 0.91 and 0.93 eV off (root mean square). Half of the valence offsets were within 0.38 eV, but 19 missed by over 1 eV, and the worst by 3.9 eV. Sorted afterwards, those with a face that is said to be made neutral by a partly filled plane, or with a warning of a field, did no better than predicting no change, and those with a gap of over 6 eV were about 1.2 eV off. The work and the dipole are unchecked. About a fifth of the library was added after this comparison: most of its magnets, ordered alloys and semimetals, every crystal of over 24 atoms, and those with Pr, Nd or a noble gas.", "properties": {"valence offset": {"bar": "missed, with a mean error in a change of 0.92 eV, against a bar of 0.35 and 1.76 for predicting no change", "least_change_taken_as_resolved": "0.95 eV"}, "conduction offset": {"bar": "missed, with a mean error in a change of 0.70 eV, against a bar of 0.35 and 1.42 for predicting no change", "least_change_taken_as_resolved": "0.95 eV"}}}, "known_limit": "Our DFT code often warns that a k-mesh, which is shifted off Γ, lacks the crystal's symmetry. For 107 bulk crystals with that warning, the HSE06 gaps were within 0.1 eV of VASP's. Its effect on the slabs is untested.", "warnings": ["Nothing tests how far the two crystals would react in time, or whether this interface could be grown. Other faces, endings or oxygen contents can give very different values."], "caution": "Some of these results are doubtful; see the notes after them.", "substrate": {"formula": "Ag3AsS4", "space_group": "Pmn2_1", "lattice_lengths_A": [7.725, 6.966, 6.558], "face": "(010)", "cells_in_the_ending": 1, "outer_planes_before_relaxing": "S₂, Ag₂ at 0.3 Å, AgAsS at 1.2 Å, S at 1.7 Å", "on_the_relaxed_bare_face": "each element's outermost atom lies at a depth of 0.0 Å for S, 0.9 Å for Ag and 1.1 Å for As", "hse06_gap_eV": 1.59, "r2scan_rvv10_gap_without_spin_orbit_coupling_eV": 0.87, "spin_orbit_coupling_included": true, "bare_ionisation_energy_eV": 6.25, "bare_electron_affinity_eV": 4.66}, "film": {"formula": "PbSe", "space_group": "Fm-3m", "lattice_lengths_A": [6.145, 6.145, 6.145], "face": "(111)", "cells_in_the_ending": 2, "outer_planes_before_relaxing": "Pb, Se₂ at 1.8 Å", "on_the_relaxed_bare_face": "each element's outermost atom lies at a depth of 0.0 Å for Pb and 1.3 Å for Se", "note": "The lattice lengths are the unstrained crystal's, and the bare levels the strained film's.", "hse06_gap_eV": 0.15, "r2scan_rvv10_gap_without_spin_orbit_coupling_eV": 0.57, "spin_orbit_coupling_included": true, "bare_ionisation_energy_eV": 4.13, "bare_electron_affinity_eV": 3.98}, "fit": "6 cells of PbSe(111) on 2 of Ag₃AsS₄(010), with [11-2] along [100], in 101.3 Å² and 212 atoms; the film is strained by +2.6% and +0.6% in the plane and −2.0% along its normal", "values": {"valence_offset_eV": 1.56, "conduction_offset_eV": 0.12, "work_of_separation_J_per_m2": 0.29, "shortest_distance_across_A": 2.96, "interface_dipole_eV": -0.56, "alignment": "between types I and II, as the two conduction edges are nearly level"}, "standard_errors": {"valence_offset_eV": 0.2, "conduction_offset_eV": 0.2, "interface_dipole_eV": 0.2}, "definitions": {"valence_offset_eV": "The film's valence edge less the substrate's.", "conduction_offset_eV": "The film's conduction edge less the substrate's.", "work_of_separation_J_per_m2": "The energy to part the interface into two relaxed slabs, with the film still strained.", "shortest_distance_across_A": "The shortest distance between an atom of the substrate and one of the film.", "interface_dipole_eV": "How far joining raises the film's levels against the substrate's, from where a common vacuum level puts them.", "standard_errors": "Rough allowances for tied endings, a field in a slab, charge in r²SCAN's bands or a semimetal's gap on the k-mesh. They aren't statistical, and leave out the method's own error."}, "search": ["the learned potential PET-MAD, with D3's dispersion, relaxed 32 placings, and has a work of separation of 0.36 J/m² for this one", "Ag₃AsS₄ ends, before relaxing and in one cell of its face, in S₂, Ag₂ at 0.3 Å, AgAsS at 1.2 Å, S at 1.7 Å", "PbSe(111) is made neutral by a partly filled outer plane, and ends, before relaxing and in 2 cells of its face, in Pb, Se₂ at 1.8 Å"], "other_endings": [], "bonding": "shortest distance across 2.96 Å (Pb–S, the film's atom first); contacts within 1.17 times their covalent radii and 0.7 Å of both atoms' shortest: Pb–Ag 1.0 per nm² at 3.24 Å", "structure": {"cell_A": [[0.0, 7.725, 0.0], [-13.116, 0.0, 0.0], [0.0, 0.0, 67.2]], "symbols": "S S Ag Ag As S Ag S S Ag S As Ag Ag S S S S Ag Ag As S Ag S S Ag S As Ag Ag S S S S Ag Ag As S Ag S S Ag S As Ag Ag S S S S Ag Ag As S Ag S S Ag S As Ag Ag S S S S Ag Ag As S Ag S S Ag S As Ag Ag S S S S Ag Ag As S Ag S S Ag S As Ag Ag S S S S Ag Ag As S Ag S S Ag S As Ag Ag S S S S Ag Ag As S Ag S S Ag S As Ag Ag S S Pb Se Se Pb Pb Se Se Pb Pb Se Se Pb Pb Se Se Pb Pb Se Se Pb Pb Se Se Pb Pb Se Se Pb Pb Se Se Pb Pb Se Se Pb Pb Se Se Pb Pb Se Se Pb Pb Se Se Pb Pb Se Se Pb Pb Se Se Pb Pb Se Se Pb Pb Se Se Pb Pb Se Se Pb Pb Se Se Pb Pb Se Se Pb Pb Se Se Pb Pb Se Se Pb", "substrate_atoms": 128, "positions_from_the_learned_potential_A": [[-0.45, 2.11, 7.7], [-0.45, 5.63, 7.71], [-2.66, 1.76, 8.66], [-2.66, 5.95, 8.67], [-6.34, 3.87, 8.82], [-4.15, 3.86, 8.76], [-0.17, 0.01, 9.12], [-4.08, 0.0, 9.64], [-0.66, 3.86, 10.86], [-3.27, 3.86, 11.17], [-0.9, 7.72, 11.57], [-3.09, 7.72, 11.6], [-6.22, 2.12, 12.36], [-6.22, 5.61, 12.36], [-3.77, 1.78, 12.67], [-3.77, 5.94, 12.67], [-0.49, 2.08, 14.8], [-0.49, 5.64, 14.8], [-2.94, 1.75, 15.1], [-2.94, 5.98, 15.1], [-6.37, 3.86, 15.9], [-4.19, 3.86, 15.9], [-0.02, 0.0, 16.16], [-4.0, 0.0, 16.54], [-0.73, 3.86, 17.89], [-3.3, 3.86, 18.27], [-0.91, 0.0, 18.53], [-3.09, 0.0, 18.53], [-6.22, 2.12, 19.33], [-6.22, 5.61, 19.33], [-3.77, 1.78, 19.63], [-3.77, 5.94, 19.63], [-0.49, 2.08, 21.76], [-0.49, 5.64, 21.76], [-2.94, 1.75, 22.07], [-2.94, 5.98, 22.07], [-6.37, 3.86, 22.86], [-4.19, 3.86, 22.87], [-0.02, 0.0, 23.12], [-4.0, 0.0, 23.51], [-0.73, 3.86, 24.86], [-3.3, 3.86, 25.24], [-0.91, 0.0, 25.49], [-3.09, 0.0, 25.5], [-6.22, 2.12, 26.3], [-6.22, 5.61, 26.3], [-3.77, 1.78, 26.6], [-3.77, 5.94, 26.6], [-0.49, 2.08, 28.73], [-0.49, 5.64, 28.73], [-2.96, 1.66, 29.04], [-2.96, 6.05, 29.05], [-6.35, 3.87, 29.79], [-4.16, 3.86, 29.83], [-0.07, 0.0, 30.21], [-3.99, 7.72, 30.59], [-0.8, 3.87, 31.78], [-3.44, 3.95, 32.27], [-0.84, 7.71, 32.66], [-3.04, 0.0, 32.59], [-6.03, 1.99, 32.75], [-5.88, 5.52, 32.89], [-3.75, 1.82, 33.66], [-3.68, 6.01, 33.8], [-7.01, 2.11, 7.7], [-7.01, 5.63, 7.71], [-9.21, 1.76, 8.66], [-9.22, 5.95, 8.67], [-12.9, 3.87, 8.82], [-10.71, 3.86, 8.76], [-6.73, 0.01, 9.12], [-10.64, 0.0, 9.64], [-7.22, 3.86, 10.86], [-9.83, 3.86, 11.17], [-7.46, 7.72, 11.57], [-9.65, 7.72, 11.6], [-12.78, 2.12, 12.36], [-12.78, 5.61, 12.36], [-10.33, 1.78, 12.67], [-10.33, 5.94, 12.67], [-7.05, 2.08, 14.8], [-7.05, 5.64, 14.8], [-9.5, 1.75, 15.1], [-9.5, 5.98, 15.1], [-12.93, 3.86, 15.9], [-10.74, 3.86, 15.9], [-6.58, 0.0, 16.16], [-10.56, 0.0, 16.54], [-7.28, 3.86, 17.89], [-9.86, 3.86, 18.27], [-7.47, 0.0, 18.53], [-9.65, 0.0, 18.53], [-12.78, 2.12, 19.33], [-12.78, 5.61, 19.33], [-10.33, 1.78, 19.63], [-10.33, 5.94, 19.63], [-7.05, 2.08, 21.76], [-7.05, 5.64, 21.76], [-9.5, 1.75, 22.07], [-9.5, 5.98, 22.07], [-12.93, 3.86, 22.86], [-10.74, 3.86, 22.87], [-6.58, 0.0, 23.12], [-10.56, 0.0, 23.51], [-7.28, 3.86, 24.86], [-9.86, 3.86, 25.24], [-7.47, 0.0, 25.49], [-9.65, 0.0, 25.5], [-12.78, 2.12, 26.3], [-12.78, 5.61, 26.3], [-10.33, 1.78, 26.6], [-10.33, 5.94, 26.6], [-7.05, 2.08, 28.73], [-7.05, 5.64, 28.73], [-9.51, 1.62, 29.03], [-9.51, 5.97, 29.02], [-12.92, 3.86, 29.79], [-10.73, 3.81, 29.78], [-6.6, 0.01, 30.16], [-10.56, 7.65, 30.52], [-7.33, 3.86, 31.78], [-9.98, 4.01, 32.17], [-7.39, 7.6, 32.6], [-9.58, 7.68, 32.5], [-12.53, 2.08, 32.78], [-12.51, 5.57, 32.85], [-10.22, 1.82, 33.52], [-10.29, 5.99, 33.74], [-12.54, 2.59, 59.5], [-12.55, 4.89, 58.0], [-1.62, 1.32, 58.14], [-12.54, 7.59, 56.25], [-1.62, 3.77, 56.35], [-12.55, 2.32, 54.51], [-1.62, 6.35, 54.59], [-12.55, 4.95, 52.81], [-1.62, 1.09, 52.81], [-12.55, 7.53, 51.07], [-1.62, 3.67, 51.07], [-12.55, 2.38, 49.33], [-1.62, 6.24, 49.33], [-12.55, 4.95, 47.59], [-1.62, 1.09, 47.59], [-12.55, 7.53, 45.85], [-1.62, 3.67, 45.85], [-12.55, 2.38, 44.11], [-1.62, 6.24, 44.11], [-12.55, 4.95, 42.37], [-1.62, 1.09, 42.37], [-12.56, 7.41, 40.63], [-1.64, 3.73, 40.71], [-12.57, 2.31, 38.87], [-1.61, 6.19, 38.87], [-12.61, 4.82, 37.16], [-1.58, 1.12, 37.21], [-1.61, 3.38, 35.6], [-3.8, 2.59, 59.5], [-3.81, 4.89, 58.0], [-5.99, 1.32, 58.14], [-3.8, 7.59, 56.25], [-6.0, 3.77, 56.35], [-3.81, 2.32, 54.51], [-5.99, 6.35, 54.59], [-3.81, 4.95, 52.81], [-5.99, 1.09, 52.81], [-3.81, 7.53, 51.07], [-5.99, 3.67, 51.07], [-3.81, 2.38, 49.33], [-5.99, 6.24, 49.33], [-3.81, 4.95, 47.59], [-5.99, 1.09, 47.59], [-3.81, 7.53, 45.85], [-5.99, 3.67, 45.85], [-3.81, 2.38, 44.11], [-5.99, 6.24, 44.11], [-3.81, 4.95, 42.37], [-5.99, 1.09, 42.37], [-3.81, 7.43, 40.68], [-5.97, 3.73, 40.71], [-3.79, 2.25, 38.81], [-5.99, 6.2, 38.91], [-3.78, 4.66, 37.04], [-6.01, 1.12, 37.22], [-5.99, 3.43, 35.69], [-8.17, 2.59, 59.5], [-8.18, 4.89, 58.0], [-10.36, 1.32, 58.14], [-8.17, 7.59, 56.25], [-10.37, 3.77, 56.35], [-8.18, 2.32, 54.51], [-10.36, 6.35, 54.59], [-8.18, 4.95, 52.81], [-10.36, 1.09, 52.81], [-8.18, 7.53, 51.07], [-10.36, 3.67, 51.07], [-8.18, 2.38, 49.33], [-10.36, 6.24, 49.33], [-8.18, 4.95, 47.59], [-10.36, 1.09, 47.59], [-8.18, 7.53, 45.85], [-10.36, 3.67, 45.85], [-8.18, 2.38, 44.11], [-10.36, 6.24, 44.11], [-8.18, 4.95, 42.37], [-10.36, 1.09, 42.37], [-8.15, 7.41, 40.64], [-10.36, 3.72, 40.73], [-8.15, 2.29, 38.87], [-10.38, 6.25, 38.88], [-8.1, 4.79, 37.14], [-10.37, 1.15, 37.32], [-10.37, 3.55, 35.86]], "relaxed_positions_A": [[-0.45, 2.11, 7.7], [-0.45, 5.63, 7.71], [-2.66, 1.76, 8.66], [-2.66, 5.95, 8.67], [-6.34, 3.87, 8.82], [-4.15, 3.86, 8.76], [-0.17, 0.01, 9.12], [-4.08, 0.0, 9.64], [-0.66, 3.86, 10.86], [-3.27, 3.86, 11.17], [-0.9, 7.72, 11.57], [-3.09, 7.72, 11.6], [-6.22, 2.12, 12.36], [-6.22, 5.61, 12.36], [-3.77, 1.78, 12.67], [-3.77, 5.94, 12.67], [-0.49, 2.08, 14.8], [-0.49, 5.64, 14.8], [-2.94, 1.75, 15.1], [-2.94, 5.98, 15.1], [-6.37, 3.86, 15.9], [-4.19, 3.86, 15.9], [-0.02, 0.0, 16.16], [-4.0, 0.0, 16.54], [-0.73, 3.86, 17.89], [-3.3, 3.86, 18.27], [-0.91, 0.0, 18.53], [-3.09, 0.0, 18.53], [-6.22, 2.12, 19.33], [-6.22, 5.61, 19.33], [-3.77, 1.78, 19.63], [-3.77, 5.94, 19.63], [-0.49, 2.08, 21.76], [-0.49, 5.64, 21.76], [-2.94, 1.75, 22.07], [-2.94, 5.98, 22.07], [-6.37, 3.86, 22.86], [-4.19, 3.86, 22.87], [-0.02, 0.0, 23.12], [-4.0, 0.0, 23.51], [-0.73, 3.86, 24.86], [-3.3, 3.86, 25.24], [-0.91, 0.0, 25.49], [-3.09, 0.0, 25.5], [-6.22, 2.12, 26.3], [-6.22, 5.61, 26.3], [-3.77, 1.78, 26.6], [-3.77, 5.94, 26.6], [-0.49, 2.08, 28.73], [-0.49, 5.64, 28.73], [-2.95, 1.7, 29.05], [-2.95, 6.0, 29.05], [-6.36, 3.87, 29.81], [-4.17, 3.85, 29.86], [-0.06, 0.0, 30.17], [-3.97, 7.71, 30.55], [-0.79, 3.87, 31.8], [-3.43, 4.0, 32.31], [-0.85, 7.73, 32.6], [-3.06, 0.02, 32.57], [-6.08, 1.95, 32.85], [-5.9, 5.53, 33.0], [-3.75, 1.83, 33.61], [-3.66, 6.03, 33.81], [-7.01, 2.11, 7.7], [-7.01, 5.63, 7.71], [-9.21, 1.76, 8.66], [-9.22, 5.95, 8.67], [-12.9, 3.87, 8.82], [-10.71, 3.86, 8.76], [-6.73, 0.01, 9.12], [-10.64, 0.0, 9.64], [-7.22, 3.86, 10.86], [-9.83, 3.86, 11.17], [-7.46, 7.72, 11.57], [-9.65, 7.72, 11.6], [-12.78, 2.12, 12.36], [-12.78, 5.61, 12.36], [-10.33, 1.78, 12.67], [-10.33, 5.94, 12.67], [-7.05, 2.08, 14.8], [-7.05, 5.64, 14.8], [-9.5, 1.75, 15.1], [-9.5, 5.98, 15.1], [-12.93, 3.86, 15.9], [-10.74, 3.86, 15.9], [-6.58, 0.0, 16.16], [-10.56, 0.0, 16.54], [-7.28, 3.86, 17.89], [-9.86, 3.86, 18.27], [-7.47, 0.0, 18.53], [-9.65, 0.0, 18.53], [-12.78, 2.12, 19.33], [-12.78, 5.61, 19.33], [-10.33, 1.78, 19.63], [-10.33, 5.94, 19.63], [-7.05, 2.08, 21.76], [-7.05, 5.64, 21.76], [-9.5, 1.75, 22.07], [-9.5, 5.98, 22.07], [-12.93, 3.86, 22.86], [-10.74, 3.86, 22.87], [-6.58, 0.0, 23.12], [-10.56, 0.0, 23.51], [-7.28, 3.86, 24.86], [-9.86, 3.86, 25.24], [-7.47, 0.0, 25.49], [-9.65, 0.0, 25.5], [-12.78, 2.12, 26.3], [-12.78, 5.61, 26.3], [-10.33, 1.78, 26.6], [-10.33, 5.94, 26.6], [-7.05, 2.08, 28.73], [-7.05, 5.64, 28.73], [-9.5, 1.63, 29.04], [-9.5, 5.93, 29.03], [-12.94, 3.86, 29.81], [-10.75, 3.8, 29.77], [-6.58, 0.01, 30.13], [-10.56, 7.64, 30.49], [-7.32, 3.87, 31.79], [-9.96, 4.02, 32.16], [-7.41, 7.58, 32.54], [-9.61, 7.69, 32.5], [-12.53, 2.08, 32.85], [-12.54, 5.61, 32.91], [-10.19, 1.85, 33.5], [-10.27, 5.97, 33.72], [-12.55, 2.59, 59.48], [-12.56, 4.89, 57.98], [-1.62, 1.32, 58.12], [-12.55, 7.58, 56.23], [-1.63, 3.76, 56.33], [-12.56, 2.31, 54.49], [-1.63, 6.35, 54.57], [-12.56, 4.95, 52.79], [-1.63, 1.09, 52.79], [-12.56, 7.53, 51.05], [-1.63, 3.66, 51.05], [-12.56, 2.38, 49.31], [-1.63, 6.24, 49.31], [-12.56, 4.95, 47.57], [-1.63, 1.09, 47.57], [-12.56, 7.53, 45.83], [-1.63, 3.66, 45.83], [-12.56, 2.38, 44.09], [-1.63, 6.24, 44.09], [-12.56, 4.95, 42.36], [-1.63, 1.09, 42.36], [-12.57, 7.44, 40.59], [-1.66, 3.72, 40.65], [-12.59, 2.28, 38.85], [-1.63, 6.16, 38.93], [-12.63, 4.86, 37.12], [-1.59, 1.09, 37.14], [-1.58, 3.41, 35.65], [-3.81, 2.59, 59.48], [-3.82, 4.89, 57.98], [-6.0, 1.32, 58.12], [-3.81, 7.58, 56.23], [-6.01, 3.76, 56.33], [-3.82, 2.31, 54.49], [-6.0, 6.35, 54.57], [-3.81, 4.95, 52.79], [-6.0, 1.09, 52.79], [-3.81, 7.53, 51.05], [-6.0, 3.66, 51.05], [-3.81, 2.38, 49.31], [-6.0, 6.24, 49.31], [-3.81, 4.95, 47.57], [-6.0, 1.09, 47.57], [-3.81, 7.53, 45.83], [-6.0, 3.66, 45.83], [-3.81, 2.38, 44.09], [-6.0, 6.24, 44.09], [-3.81, 4.95, 42.36], [-6.0, 1.09, 42.36], [-3.82, 7.45, 40.6], [-5.97, 3.72, 40.64], [-3.8, 2.22, 38.76], [-5.99, 6.17, 38.95], [-3.8, 4.7, 36.98], [-6.03, 1.1, 37.13], [-6.04, 3.45, 35.72], [-8.18, 2.59, 59.48], [-8.19, 4.89, 57.98], [-10.37, 1.32, 58.12], [-8.18, 7.58, 56.23], [-10.38, 3.76, 56.33], [-8.19, 2.31, 54.49], [-10.37, 6.35, 54.57], [-8.19, 4.95, 52.79], [-10.37, 1.09, 52.79], [-8.19, 7.53, 51.05], [-10.37, 3.66, 51.05], [-8.19, 2.38, 49.31], [-10.37, 6.24, 49.31], [-8.19, 4.95, 47.57], [-10.37, 1.09, 47.57], [-8.19, 7.53, 45.83], [-10.37, 3.66, 45.83], [-8.19, 2.38, 44.09], [-10.37, 6.24, 44.09], [-8.19, 4.95, 42.36], [-10.37, 1.09, 42.36], [-8.16, 7.43, 40.58], [-10.37, 3.73, 40.65], [-8.16, 2.26, 38.85], [-10.39, 6.22, 38.94], [-8.14, 4.83, 37.12], [-10.38, 1.14, 37.27], [-10.39, 3.55, 35.91]], "largest_force_eV_per_A": 0.024}, "notes_on_the_results": {"warnings": ["PbSe's bare levels, and so the dipole, are those of its partly filled plane, and may be far from a real surface's. So may the line-up, where the crystals hardly bond.", "Spin–orbit coupling may close or invert PbSe's gap, so its edges may be out by a few tenths of an eV.", "In r²SCAN's narrower gaps the two crystals' bands overlap, so charge that passes between them may make the offsets too small.", "The comparison with measurements had no search of the whole zone, and took every spin–orbit shift from r²SCAN, so it doesn't test how the edges of PbSe are found here."]}, "run_times": ["structure search with the learned potential PET-MAD and D3 (212 atoms): 387 s on 16 vCPUs (AMD EPYC).", "r²SCAN+rVV10 potentials and edges of a bulk crystal in our DFT code, 2 runs (2 to 16 atoms): 4 to 13 s each on 16 vCPUs (AMD EPYC).", "HSE06 band edges of a bulk crystal in our DFT code, 2 runs (2 to 16 atoms): 6 to 12 s each on 16 vCPUs (AMD EPYC, Intel Xeon).", "r²SCAN+rVV10 relaxation of a slab in our DFT code, 3 runs (84 to 212 atoms): 93 to 945 s each on 16 vCPUs (AMD EPYC).", "r²SCAN+rVV10 single point of a slab in our DFT code (212 atoms): 342 s on 60 vCPUs (AMD EPYC).", "r²SCAN+rVV10 single point of a slab in our DFT code, 2 runs (84 to 128 atoms): 105 to 128 s each on 16 vCPUs (AMD EPYC).", "HSE06 band edges of Ag₃AsS₄, at listed points and over the zone, in our DFT code (16 atoms): 17 s on 16 vCPUs (Intel Xeon).", "HSE06 band edges of PbSe, at listed points and over the zone, in our DFT code (2 atoms): 9 s on 16 vCPUs (Intel Xeon).", "HSE06 band edges of PbSe over the zone, without and with spin–orbit coupling, each started from r²SCAN, in our DFT code (2 atoms): 41 s on 16 vCPUs (Intel Xeon)."]}